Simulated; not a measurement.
{"property": "binding of a point defect to a dislocation", "host": "Ta", "host_structure": "bcc", "dislocation": "⟨100⟩ edge dislocation", "burgers_vector": "⟨100⟩, 3.28 Å long", "line": "⟨011⟩", "glide_plane": "{011}", "defect": "Ir in place of Ta", "series": ["Substitutes for Ta, and its vacancy, at the ⟨100⟩ edge dislocation in Ta, by defect", "Ir in place of Ta at the dislocations of Ta, by dislocation", "Substitutional Ir at the ⟨100⟩ edge dislocation in bcc elements, by host"], "definition": "The defect's energy in the perfect crystal less that at its best place found at the core, each over the same cell without it, so that a positive value means attraction. The defect is defined by the atoms added and removed, and may take any shape.", "cell": "A periodic cell of 408 atoms, 9.3 Å long along the line, has two straight dislocations of opposite sign. Each lies 19 Å from the nearest other, and the cell was strained to cancel its mean normal stresses across the line, which leaves shear stresses of up to 0.1 GPa. One dislocation takes the defect.", "method": "Plane-wave PAW DFT in our DFT code, at 0 K, with no vibrations or spin–orbit coupling. Every run has a cutoff of 330 eV (the middle of its fade, and below the program's default for many elements), with our DFT code's larger frozen core for Ta, and Gaussian smearing of 0.25 eV. PBEsol relaxed the structures, at its own lattice. The values in r²SCAN and RPBE are single points on those, scaled to each one's own volume. Each supercell's energy follows our DFT code's search for lower electronic states, magnetic ones included. The reference is a perfect supercell of 252 atoms with the same length along the line. Forces are under 0.02 eV/Å, with the atoms over 11 Å across the line from the defect held, on a 1×1×2 k-mesh that is shifted by a quarter step. Half-shifted meshes of 2×2×7 and 3×3×7 in the two cells, run from the same moments with no new search, change PBEsol's binding by -0.01 eV, which is added to each method's value. They also decide between places within 0.08 eV.", "search": "At the core the learned potential PET-MAD made 47 relaxations, from unlike sites and from random leaps. DFT relaxed 4 structures: the lowest of those and some sites picked for their strain or bonding. The perfect crystal was searched likewise, with 1 in DFT.", "known_errors": "This kind of calculation narrowly missed its check against measurements. r²SCAN gave 9 of 13 bindings within a factor of 1.5 (median error 18%), while H in Al, N in Fe, O in Ta and Ag in Al were 36 to 70% too weak. Differences between like cases had 13 of 16 signs right, but a median error of 53%, where 50% was allowed. That covers only the hosts Al, Fe, Ni, Cu, Ag, Ta and W. In a test with embedded-atom potentials, this cell bound a vacancy 25% more strongly in W and 1% more strongly in Fe than a cell over twice as wide. In 5 DFT repeats, a line at least half as long again changed the binding by 0.015 eV (3%) on average. In 11 random cases, a search twice as wide and from another seed changed none by over 0.03 eV (3%). On nine bindings in Al, Cu, Mo and W, eight of them in smaller cells, r²SCAN in VASP differed by 0.012 eV (2%) on average, and by at most 0.035 eV (9%). On 27 in Al, Nb and Ta it differed by 0.029 eV (4%) on average, and most for Fe, whose moments differed too: by 0.12 eV (14%) in Ta, and by 0.23 eV in Nb, where our DFT code found no binding. In 58 tests of r²SCAN, PBEsol and RPBE on small cells, these settings gave forces within 0.5% of those at 600 eV with the default cores.", "binding_energy_eV": {"PBEsol": 0.72, "r²SCAN": 0.82, "RPBE": 0.81}, "agreement": "All find attraction. They span 0.10 eV, or 13% of their mean size.", "second_code": {"about": "r²SCAN single points on the same structures and k-points, in VASP at 520 eV with its own PAW files and from the same starting moments, without the finer meshes' correction.", "binding_eV": {"VASP": 0.85, "our DFT code": 0.83}}, "by_place": {"about": "PBEsol's binding at each unlike place that it relaxed, on the relaxations' mesh, plus the finer meshes' change of the best place's binding. So the other rows can be 0.1 eV off.", "columns": ["x from the core's middle (Å)", "y", "the clean site's volume (% over the crystal's)", "nearest atoms", "binding (eV)"], "rows": [[0.4, -1.2, -9.6, "11 Ta at 2.61–3.15 Å", 0.72], [-1.1, -1.2, -3.0, "11 Ta at 2.60–3.18 Å", 0.64], [-13.6, -0.2, 0.0, "14 Ta at 2.79–3.30 Å", -0.03, "between the dislocations"], [1.2, 1.6, 23.6, "8 Ta at 2.58–3.17 Å", -0.82]]}, "structures_in_PBEsol": {"about": "Of the main states. Atoms are given in Å from the guest, with z along the line, and at the core y normal to {011}. The crystal's nearest neighbours are 2.84 Å apart. A Löwdin charge depends on its basis, and suits only a comparison of the two places.", "clean_core": {"atoms_unlike_the_crystal's_by_common_neighbour_analysis_in_4.64_ang_of_line": {"other": 10}}, "at_the_core": {"ang_from_the_core's_middle": 1.3, "side": "the extra half-plane's (compressed)", "clean_site's_Voronoi_volume_percent_over_the_crystal's": -9.6, "nearest_atoms": "11 Ta at 2.61–3.15 Å", "ang_off_its_site": 0.08, "host_atoms_that_moved_over_0.3_bonds": 0, "Lowdin_charge_e": 0.34, "moment_added_to_the_cell_muB": 0.0, "atoms": ["Ir 0.00 0.00 0.00", "Ta -1.57 -2.09 0.00", "Ta 1.59 -2.07 0.00", "Ta 0.45 2.61 -0.01", "Ta -1.36 0.31 2.26", "Ta -1.37 0.31 -2.26", "Ta 1.40 0.40 2.26", "Ta 1.40 0.39 -2.26", "Ta -2.83 0.58 0.00", "Ta 2.90 0.54 0.00", "Ta 0.03 -2.12 2.32", "Ta 0.03 -2.12 -2.33"]}, "in_the_perfect_crystal": {"nearest_atoms": "14 Ta at 2.80–3.29 Å", "ang_off_its_site": 0.0, "host_atoms_that_moved_over_0.3_bonds": 0, "Lowdin_charge_e": 0.33, "moment_added_to_the_cell_muB": 0.0, "atoms": ["Ir 0.00 0.00 0.00", "Ta 1.62 2.29 0.00", "Ta -1.62 -2.29 0.00", "Ta -1.62 2.29 0.00", "Ta 1.62 -2.29 0.00", "Ta 1.62 0.00 2.29", "Ta -1.62 0.00 -2.30", "Ta 1.62 0.00 -2.30", "Ta -1.62 0.00 2.30", "Ta -3.29 0.00 0.00", "Ta 3.29 0.00 0.00", "Ta 0.00 2.33 2.33", "Ta 0.00 -2.33 -2.33", "Ta 0.00 2.33 -2.33", "Ta 0.00 -2.33 2.33"]}}, "run_times": ["PBEsol relaxation of the host alone in the dipole's cell, with a search for lower electronic states, in our DFT code (408 atoms): 94 s on one H100.", "a search of a defect's sites and shapes, with the learned potential PET-MAD, 2 runs (252 to 408 atoms): 73 to 241 s each on 16 vCPUs (AMD EPYC).", "PBEsol relaxation of the defect in the dipole's cell, with a search for lower electronic states, in our DFT code, 4 runs (408 atoms): 90 to 95 s each on one H100.", "PBEsol single point of the host alone in the dipole's cell, on a finer mesh, in our DFT code (408 atoms): 31 s on one H100.", "PBEsol single point of the defect in the dipole's cell, on a finer mesh, in our DFT code (408 atoms): 31 s on one H100.", "r²SCAN single point of the defect in the dipole's cell, with a search for lower electronic states, in our DFT code (408 atoms): 137 s on one H100.", "r²SCAN single point of the host alone in the dipole's cell, with a search for lower electronic states, in our DFT code (408 atoms): 131 s on one H100.", "RPBE single point of the defect in the dipole's cell, with a search for lower electronic states, in our DFT code (408 atoms): 75 s on one H100.", "RPBE single point of the host alone in the dipole's cell, with a search for lower electronic states, in our DFT code (408 atoms): 87 s on one H100.", "PBEsol relaxation of the host alone in the perfect supercell, with a search for lower electronic states, in our DFT code (252 atoms): 33 s on one H100.", "PBEsol relaxation of the defect in the perfect supercell, with a search for lower electronic states, in our DFT code (252 atoms): 35 s on one H100.", "PBEsol single point of the host alone in the perfect supercell, on a finer mesh, in our DFT code (252 atoms): 27 s on one H100.", "PBEsol single point of the defect in the perfect supercell, on a finer mesh, in our DFT code (252 atoms): 22 s on one H100.", "r²SCAN single point of the defect in the perfect supercell, with a search for lower electronic states, in our DFT code (252 atoms): 54 s on one H100.", "r²SCAN single point of the host alone in the perfect supercell, with a search for lower electronic states, in our DFT code (252 atoms): 57 s on one H100.", "RPBE single point of the defect in the perfect supercell, with a search for lower electronic states, in our DFT code (252 atoms): 32 s on one H100.", "RPBE single point of the host alone in the perfect supercell, with a search for lower electronic states, in our DFT code (252 atoms): 38 s on one H100."]}